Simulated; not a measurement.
{"reaction": "NbBr5 + SiH3N(CH3)2 → Nb(N(CH3)2)Br4 + SiH3Br", "what": "Exchange of ligands in the gas: Br on Nb changes places with N(CH3)2 on the Si of SiH3N(CH3)2.", "about": "One reaction of two uncharged molecules in the gas. The first is a precursor for atomic layer or chemical vapour deposition, a fragment of one or the product of its earlier exchanges, and the other a co-reactant, etchant, by-product or radical that it may meet. Such reactions run where doses overlap, and are only analogues of those on a surface. The reaction was listed by rule, so the same pair may react faster in another way, and its molecules may never have been made. Each is taken as a monomer, though some, such as BH3 and many of Al's, dimerise. Formulas show which atoms are joined, and no multiple bonds.", "method": {"program": "PySCF 2.15.1, in Gaussian basis sets with density fitting. Elements beyond Kr have scalar-relativistic core potentials, and lighter ones no relativity.", "search": "The learned potential OrbMol-v2 searched each molecule's shapes, conformers and spins. It sought the path from random guesses with the bonds half made, and by drawing the free molecules together, and followed each saddle down on both sides. Isomers of one complex are taken to interconvert freely.", "structures": "The lowest few forms of each molecule and the lowest path's saddles were relaxed in ωB97X-D3(BJ), in def2-TZVP with def2-SVP on C and H. So were that path's intermediates, and the reactants' complex and the deepest one where the potential binds them by over 34 kJ/mol, in one whole spin. That functional also gave the harmonic vibrations (by finite differences), the dipoles, the Mayer bond orders and the Hirshfeld charges, whose free atoms are spherical, spin-restricted Hartree–Fock ones.", "energies": "Single points on those structures in def2-TZVPD, with no counterpoise correction. ωB97M-V is the main method, and each molecule has the spin that is lowest in it. Open shells are unrestricted, and so is a singlet saddle, pair's complex or molecule with a partly filled d shell, where ωB97X-D3(BJ) finds that lower. Those states were tested for stability only in that functional, from which the others start. The d⁰ molecules of Cr, Ru and Os were tested too, unless a doubt says otherwise, but are taken as open shells only where all four functionals prefer that by 8 kJ/mol or more, since exact exchange favours it. Other singlet molecules are restricted and untested. r²SCAN has no exact exchange, and usually puts barriers too low. Spin–orbit coupling is left out, but for the levels of free O, OH and halogen atoms, which are from separate first-order PBE0 runs in our DFT code.", "thermal_terms": "Ideal gases at 1 bar, of rigid rotors with unscaled harmonic vibrations, each in one conformer. The entropy of modes under about 100 cm⁻¹ is damped by Grimme's formula. All the methods share these terms.", "rates": "Transition-state theory from the free reactants over each saddle, with Eckart's tunnelling. That is in series with their meeting, as hard spheres 5 Å across, and with the products' parting, by detailed balance with such a meeting (or for a single product, with its falling apart at kT/h). They're forward rates, in the limit of high pressure, with any complex in a steady state. An error of 10 kJ/mol changes one eightfold at 300 °C. The shared entropies' error can be tenfold too, and isn't in the spread."}, "known_errors": ["Against measurements on small molecules, ωB97M-V missed three of our five marks. Its reaction enthalpies are off by 7 kJ/mol on average (8%) in 27 cases with no transition metal, which passed, and by 20 (24%) in 14 with one, which missed. Its 16 rates of abstraction are off threefold on average, which passed. Its 12 other rates are off twentyfold, and their changes between like cases by 106%, which missed. The worst are its only two of transition metals: Ti(NMe2)4 with NH3 is ten million times too slow, for no known reason, and Fe(CO)4 with H2, which changes spin, 20,000 times too fast. Its 20 activation energies are off by 7 kJ/mol (42%), which missed. In that order CCSD(T), which lacks that Ti case, is off by 6%, 16%, elevenfold, eightfold and 21%. Four more cases have no calculated rate. Nearly all the rates are of silanes and germanes, and none is of Mo, W, Ru, Rh or Ir, nor of an exchange between centres, a silylation, an addition to an oxo or a transfer of O.", "In 47 random cases with a rate, most of them small, a separate search from other random starts gave one over ten times higher in 1 (2%), by 300,000 times, and over ten times lower in 2.", "DFT refines only the potential's lowest saddle for a stage, unless that fails. "], "molecules": {"NbBr5": {"spin": "singlet", "reacting_bonds": ["Nb–Br 2.45 Å, order 1.16"], "charges_e": ["Nb +0.61"], "dipole_D": 0.01, "symmetry_number": 6}, "SiH3N(CH3)2": {"spin": "singlet", "reacting_bonds": ["Si–N 1.72 Å, order 1.11"], "charges_e": ["Si +0.34"], "dipole_D": 1.06, "symmetry_number": 1}, "Nb(N(CH3)2)Br4": {"spin": "singlet", "reacting_bonds": ["Nb–N 1.88 Å, order 1.31"], "charges_e": ["Nb +0.67"], "dipole_D": 5.04, "symmetry_number": 2}, "SiH3Br": {"spin": "singlet", "reacting_bonds": ["Si–Br 2.21 Å, order 1.13"], "charges_e": ["Si +0.31"], "dipole_D": 1.37, "symmetry_number": 3}}, "reaction_enthalpy_at_298_K_kJ_mol": {"ωB97M-V": -51.7, "PW6B95-D3(BJ)": -41.0, "PBE0-D3(BJ)": -45.2, "r²SCAN-D4": -41.8, "range": "10.7 kJ/mol, 24% of their mean size", "signs": "agree"}, "of_which_zero_point_kJ_mol": -0.4, "reaction_entropy_at_298_K_J_mol_K": 0.9, "ωB97M-V_reaction_free_energy_at_1_bar_kJ_mol": {"100 °C": -51.8, "200 °C": -51.6, "300 °C": -51.4, "400 °C": -51.2}, "paths": [{"whole_spin": "singlet", "tries": 128, "path": "The lowest found. A lower one may exist.", "stages": [{"saddle_between": "the reactants' complex and the products' complex, by descents on the potential, whose saddle is like this one", "imaginary_mode_cm-1": "134i", "enthalpy_over_the_free_reactants_at_298_K_kJ_mol": {"ωB97M-V": 21.3, "PW6B95-D3(BJ)": 15.5, "PBE0-D3(BJ)": 22.6, "r²SCAN-D4": 34.5, "range": "19.0 kJ/mol, 81% of their mean size", "signs": "agree"}, "of_which_zero_point_kJ_mol": 9.1, "entropy_at_298_K_J_mol_K": -209.1, "parting": ["Nb–Br 2.71 Å, order 0.63", "Si–N 2.17 Å, order 0.43"], "forming": ["Nb–N 2.14 Å, order 0.66", "Si–Br 2.37 Å, order 0.77"], "charge_on_the_first_reactants_atoms_e": 0.07, "structure_Å": "Nb 0.00 0.00 0.00; Br 1.54 1.62 1.00; Br -1.66 -1.48 -1.06; Br -1.88 1.41 0.70; Br 0.38 -1.60 1.77; Br -0.09 1.61 -2.18; C 1.14 -1.56 -2.45; H 0.76 -2.51 -2.03; H 0.36 -1.13 -3.08; H 2.02 -1.78 -3.07; N 1.52 -0.62 -1.37; C 2.71 -1.18 -0.70; H 3.54 -1.23 -1.43; H 3.02 -0.55 0.14; H 2.51 -2.20 -0.33; Si 2.21 1.13 -2.45; H 2.34 2.42 -3.20; H 2.64 0.16 -3.49; H 3.14 1.34 -1.32"}], "lowest_complexes_found": [{"what": "the reactants' complex", "enthalpy_over_the_free_reactants_at_298_K_kJ_mol": {"ωB97M-V": -68.3, "PW6B95-D3(BJ)": -67.8, "PBE0-D3(BJ)": -61.7, "r²SCAN-D4": -51.7, "range": "16.6 kJ/mol, 27% of their mean size", "signs": "agree"}, "entropy_at_298_K_J_mol_K": -199.9, "parting": ["Nb–Br 2.48 Å, order 1.12", "Si–N 1.80 Å, order 0.86"], "forming": ["Nb–N 2.47 Å, order 0.34", "Si–Br 3.23 Å, order 0.07"], "charge_on_the_first_reactants_atoms_e": -0.09}]}], "rates": {"°C": [100, 200, 300, 400], "log10_rate_constant_cm3_per_molecule_and_s": {"ωB97M-V": [-20.3, -19.5, -19.0, -18.5], "PW6B95-D3(BJ)": [-19.5, -18.9, -18.4, -18.1], "PBE0-D3(BJ)": [-20.5, -19.7, -19.1, -18.6], "r²SCAN-D4": [-22.2, -21.0, -20.1, -19.5], "range": [2.7, 2.1, 1.7, 1.4]}, "ωB97M-V_log10_chance_per_collision": [-10.8, -10.0, -9.5, -9.1], "ωB97M-V_limited_at_300_°C_by": "a saddle", "ωB97M-V_tunnelling_factor_at_the_highest_saddle": [1.0, 1.0, 1.0, 1.0]}, "run_times": ["search over shapes, conformers and spins, with the learned potential OrbMol-v2, 4 runs (5 to 14 atoms): 15 to 48 s each on 4 vCPUs (AMD EPYC).", "ωB97X-D3(BJ) relaxations and vibrations, and single points in four functionals, in PySCF (6 atoms): 955 s on 8 vCPUs (AMD EPYC).", "ωB97X-D3(BJ) relaxations and vibrations, and single points in four functionals, in PySCF, 2 runs (5 to 13 atoms): 60 to 245 s each on 4 vCPUs (AMD EPYC).", "ωB97X-D3(BJ) relaxations and vibrations, and single points in four functionals, in PySCF (14 atoms): 3,050 s on 16 vCPUs (Intel Xeon).", "search for a reaction's path, with the learned potential OrbMol-v2, 2 runs (19 atoms): 546 s each on 16 vCPUs (AMD EPYC).", "ωB97X-D3(BJ) saddle search and vibrations, and single points in four functionals, in PySCF (19 atoms): 5,388 s on 16 vCPUs (AMD EPYC).", "ωB97X-D3(BJ) relaxation of a complex, its vibrations, and single points in four functionals, in PySCF (19 atoms): 6,529 s on 16 vCPUs (AMD EPYC)."]}